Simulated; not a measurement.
{"formula": "Na2TiPoO6", "space_group": "R3", "property": "orbital make-up of the electronic states", "method": {"name": "r²SCAN, with Löwdin's projections of the states", "program": "our DFT code", "known_error": "In our tests on 61 crystals, our DFT code and VASP agreed within 0.05 eV on a centre and 1 point on a share nine times in ten, but another choice of orbitals often changes a share by 10 to 60% of itself, and typically moves a centre by 0.1 eV, or by 0.3 for an early metal's d and 0.7 for a metal's p."}, "notes": ["Our DFT code projects the states on free atoms' orbitals, made orthogonal by Löwdin's method, and our own script averages over energy, so counts and shares are approximate.", "A shell's centre is the mean energy of the middle 80% of its filled states, over all its element's atoms, and its marks are the means around their 10% and 90% points. Its count includes its share of the bonds, so a formally empty shell has one too.", "What a shell has below the lowest energy that is counted, as in the 2s bands of N, O and F, is left out, so its count can be short.", "Energies are from the valence-band top, and states are counted down to −12 eV. A shell may have gaps between its marks, so its centre is a mean and needn't be a level. Weight in a distant band can pull a mark far out, and the centre too.", "The shares of the highest filled and the lowest empty state are means over any states that are degenerate with them. Those within 0.3 eV can differ, since a flatter band nearby can outweigh that state.", "The rest of the states lies in shells that aren't named, such as most elements' outer s, or in no orbital, as between the atoms. Most metals' empty p shells aren't projected on, so their neighbours' counts and shares take in part of that weight.", "These states are calculated without spin–orbit coupling, which would split Po 6p.", "The remaining notes are on the crystal's structure and ground state.", "Nearly all the compounds of Po from which the hull is built are copies of like elements' compounds, so a missing competing phase is likelier than usual."], "caution": "The crystal's structure or ground state is in some doubt; see the notes after the results.", "values": {"filled_shells": {"Ti 3d": {"electrons_per_atom": 1.9, "centre_eV": -2.23, "lower_mark_eV": -4.2, "upper_mark_eV": -0.8}, "Po 6p": {"electrons_per_atom": 1.3, "centre_eV": -4.12, "lower_mark_eV": -4.4, "upper_mark_eV": -2.7}, "O 2p": {"electrons_per_atom": 5.0, "centre_eV": -1.45, "lower_mark_eV": -3.9, "upper_mark_eV": -0.2}}, "shares_within_0.3_eV_of_the_valence_band_top_percent": {"O 2p": 97, "Ti 3d": 1, "the rest": 2}, "shares_within_0.3_eV_of_the_conduction_band_bottom_percent": {"O 2p": 51, "Ti 3d": 18, "the rest": 30}, "shares_of_the_highest_filled_state_percent": {"O 2p": 98, "the rest": 2}, "shares_of_the_lowest_empty_state_percent": {"O 2p": 50, "Ti 3d": 15, "the rest": 35}}, "structure": {"cell": {"a": 5.364, "c": 15.758}, "sites": [["Na", "3a", 0, 0, 0], ["Na", "3a", 0, 0, 0.2805], ["Ti", "3a", 0, 0, 0.4859], ["Po", "3a", 0, 0, 0.7954], ["O", "9b", 0.0244, 0.3976, 0.0668], ["O", "9b", 0.0585, 0.7212, 0.5439]], "relaxed_in": "r²SCAN", "starting_structure": "a guess, made by putting other elements into another crystal's structure, with its cell estimated from like compounds, by learned potentials and a fit to DFT's volumes"}, "ground_state": {"method": "r²SCAN", "program": "our DFT code", "energy_above_hull_meV_per_atom": 25, "magnetic_order": "none"}, "notes_on_the_results": {"notes": ["The remaining notes are on the crystal's structure and ground state.", "Spin–orbit coupling narrows the gap in r²SCAN little, if at all. In our tests on such compounds of Pb, Bi or Po, that gap was typically 20 to 30% narrower than HSE06's, which may itself be too wide."]}, "run_times": {"this_property": ["Our DFT code, r²SCAN single point with density of states (10 atoms, 6×6×6 k-mesh, 13×13×13 k-mesh for the density of states): 33 s on 16 vCPUs (Intel Xeon)."]}}